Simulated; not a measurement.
{"series": "Ordered monolayers: R–NH₂ → RNH₂*; bare Ni(111); 3.21 molecules per nm²", "what_changes": "the tail", "about": "These values are gathered from the members' own records, and the series may have further members that aren't given here. A pair of members is compared in the methods that have both. The methods disagree on it if two put it in opposite orders, each by more than any stated margin, and it's otherwise too close to tell if one is within that margin. Signs are counted likewise. A percentage is null where the mean size is within the margin. Agreement between methods doesn't show that they're right.", "quantities": [{"quantity": "the energy of the equation, per molecule, in eV", "methods_and_checks": ["Plane-wave PAW DFT in VASP 6.6.1, at 0 K with no vibrations. rev-vdW-DF2 relaxed the structures, and r²SCAN+rVV10, optB88-vdW and BEEF-vdW are single points on those. These calculations missed our marks against measured monolayers, as their changes of work function are off by 69 to 87%, mostly too negative, and their energies are unchecked. A second, harder search of 55 random layers found a packing over 0.1 eV lower for 3 of them, by up to 0.3 eV (16%). It moved their changes of work function, which depend strongly on the packing, by about 0.14 eV (12%) on average, and by up to 1.6 eV."], "members": [{"member": "R = phenyl", "note": "Not every molecule has a bond to the face, going by distances. A ring has leant over, and binds the metal through its own carbons, so its values are unlike an upright layer's, which in BEEF-vdW is often the lower.", "rev-vdW-DF2": -1.47, "r²SCAN+rVV10": -1.55, "optB88-vdW": -1.44, "BEEF-vdW": -0.62}, {"member": "R = 1H,1H,2H,2H-perfluorodecyl", "rev-vdW-DF2": -1.66, "r²SCAN+rVV10": -2.02, "optB88-vdW": -2.22, "BEEF-vdW": -1.38}], "agreement": {"margin": 0.1, "all methods": {"on_each_member's_sign": {"agree": 2, "disagree": 0}, "on_each_pair's_order": {"agree": 1, "disagree": 0}}, "r²SCAN+rVV10 against rev-vdW-DF2": {"on_each_member's_sign": {"agree": 2, "disagree": 0}, "on_each_pair's_order": {"agree": 1, "disagree": 0}, "mean_difference": -0.22, "mean_absolute_difference_as_percent_of_the_mean_size": 14.1, "mean_absolute_difference_in_changes_between_members_as_percent_of_their_mean_size": 147.4}, "optB88-vdW against rev-vdW-DF2": {"on_each_member's_sign": {"agree": 2, "disagree": 0}, "on_each_pair's_order": {"agree": 1, "disagree": 0}, "mean_difference": -0.265, "mean_absolute_difference_as_percent_of_the_mean_size": 18.8, "mean_absolute_difference_in_changes_between_members_as_percent_of_their_mean_size": 310.5}, "BEEF-vdW against rev-vdW-DF2": {"on_each_member's_sign": {"agree": 2, "disagree": 0}, "on_each_pair's_order": {"agree": 1, "disagree": 0}, "mean_difference": 0.565, "mean_absolute_difference_as_percent_of_the_mean_size": 36.1, "mean_absolute_difference_in_changes_between_members_as_percent_of_their_mean_size": 300.0}}}, {"quantity": "the change of work function, in eV", "methods_and_checks": ["Plane-wave PAW DFT in VASP 6.6.1, at 0 K with no vibrations. rev-vdW-DF2 relaxed the structures, and r²SCAN+rVV10, optB88-vdW and BEEF-vdW are single points on those. These calculations missed our marks against measured monolayers, as their changes of work function are off by 69 to 87%, mostly too negative, and their energies are unchecked. A second, harder search of 55 random layers found a packing over 0.1 eV lower for 3 of them, by up to 0.3 eV (16%). It moved their changes of work function, which depend strongly on the packing, by about 0.14 eV (12%) on average, and by up to 1.6 eV."], "members": [{"member": "R = phenyl", "note": "Not every molecule has a bond to the face, going by distances. A ring has leant over, and binds the metal through its own carbons, so its values are unlike an upright layer's, which in BEEF-vdW is often the lower.", "rev-vdW-DF2": -1.97, "r²SCAN+rVV10": -1.89, "optB88-vdW": -1.95, "BEEF-vdW": -1.83}, {"member": "R = 1H,1H,2H,2H-perfluorodecyl", "rev-vdW-DF2": -1.42, "r²SCAN+rVV10": -1.32, "optB88-vdW": -1.4, "BEEF-vdW": -1.32}], "agreement": {"margin": 0.3, "all methods": {"on_each_member's_sign": {"agree": 2, "disagree": 0}, "on_each_pair's_order": {"agree": 1, "disagree": 0}}, "r²SCAN+rVV10 against rev-vdW-DF2": {"on_each_member's_sign": {"agree": 2, "disagree": 0}, "on_each_pair's_order": {"agree": 1, "disagree": 0}, "mean_difference": 0.09, "mean_absolute_difference_as_percent_of_the_mean_size": 5.3, "mean_absolute_difference_in_changes_between_members_as_percent_of_their_mean_size": 3.6}, "optB88-vdW against rev-vdW-DF2": {"on_each_member's_sign": {"agree": 2, "disagree": 0}, "on_each_pair's_order": {"agree": 1, "disagree": 0}, "mean_difference": 0.02, "mean_absolute_difference_as_percent_of_the_mean_size": 1.2, "mean_absolute_difference_in_changes_between_members_as_percent_of_their_mean_size": 0.0}, "BEEF-vdW against rev-vdW-DF2": {"on_each_member's_sign": {"agree": 2, "disagree": 0}, "on_each_pair's_order": {"agree": 1, "disagree": 0}, "mean_difference": 0.12, "mean_absolute_difference_as_percent_of_the_mean_size": 7.1, "mean_absolute_difference_in_changes_between_members_as_percent_of_their_mean_size": 7.3}}}]}